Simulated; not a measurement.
{"film": "amorphous In–Ga–Zn oxide (In:Ga:Zn = 4:2:3)", "defect": "a doubly ionised oxygen vacancy", "series": "Oxygen vacancies in whole cells of amorphous In–Ga–Zn oxides, from film to film", "method": "Plane-wave PAW DFT in our DFT code, at the one k-point (¼, ¼, ¼) and at the film's own fixed lattice. r²SCAN found the structures, with the middle of a smooth cutoff at 330 eV in the searches and then at 540 eV. HSE06, DD-PBE0 and HISS are single points at those structures, at 510 eV. DD-PBE0 has 1/ε∞ = 0.267 of exact exchange, by the film's calculated ε∞, and HISS is a double range-separated hybrid. An even number of electrons was relaxed without spin, and then tested for a lower magnetic state in r²SCAN, but not in the hybrids. \"HSE06, relaxed\" has each structure converged again in HSE06. The search alone was at the k-point (½, ½, ½). A site is named by the metals about its O in the perfect film. A vacancy's site is the O's place that is left over when all O are matched to those by the least movement. The vacancy was relaxed at every O, and again with each near O halfway into it. Further starts came from a learned potential, which relaxed nine hard shakes at every O, and annealed the 16 lowest sites for 16 ps at up to 900 K. The neutral vacancy was relaxed at every O and about the lowest ionised forms, with metals drawn together, but had no anneal of its own, which may raise the level. A neutral form counts only if it keeps its electrons, though one that gives them to the conduction band may lie lower. A minimum or a hop wasn't kept if its atoms that move over 0.5 Å (16 or more, for a neutral form) form a chain across the cell, and so join their own images. A glass can relax for good when it's disturbed. So at low or limiting minima the defect was undone and the film relaxed, and any gain of over 0.05 eV was added back there, and at each minimum that is nearer to that film than to the first. That test can miss a gain, so a low site may still owe some of its depth to one. It can also find a gain that a form hadn't taken, which puts that form too high. A vacancy's O was put back in its own place and in other holes, 24 of them for the lowest sites. Hops between those minima were then tried in rounds, the likeliest to carry the flow first, by nudged elastic bands, and each saddle was converged and relaxed down both sides. It gets the lesser of their gains, and lies no lower than either. A converged elastic band also joins its own ends, at its top, and a low one that failed to was run longer, with twice the images. A band can step over a narrow saddle or a gain, or pass through a minimum or a hop that spans the cell, and so may join its ends too low. A minimum's chain across the cell was counted from the first film. But once the search had ended, up to two refused minima of charge +2 were tested further, if they lay over 0.05 eV under the lowest and had no chain as counted from a film that had relaxed for good. Each was kept if it stayed that low after more tests for a gain, and also after allowing for its change against plain vacancies in a cell four times as large. A gain that those tests found was also added back at any kept minimum that is nearer to its film than to every earlier one. The long-range barrier is the top of the lowest way that was found from a site to its own periodic image, over the cell's lowest site, without the zero-point energy. The diffusivity D is that of one defect in equilibrium on the whole periodic network, as the mean of three axes. The search aims at the lowest way in any direction, so D is often that of one channel, which repeats from cell to cell. Rates are from harmonic transition-state theory with quantum modes and no thermal expansion, times Skodje and Truhlar's tunnelling factor for a parabolic barrier. A prefactor is one saddle's rate divided by exp(−barrier/kT), so it includes the zero-point energy, which the barrier leaves out. Every method's rate has r²SCAN's prefactor, in which any other mode within 15 cm⁻¹ of zero counts as 15. The modes are the whole cell's, at the search's settings. A site's share of the time includes its vibrations' free energy, and a rate from the lowest site counts only for that site's share. Only the sites and saddles that matter most were converged at 540 eV, and have their own hybrids and modes. The rest keep the search's energies, moved as those moved on average, though a hybrid can reorder them by a few tenths of an eV. A linear fit of ours, of the hybrids' energies to interatomic distances, then picked any further minima of charge +2 that a hybrid might put under the lowest, and up to three of those were converged too. One was passed over if it lay in another relaxed film, or if its own or a neighbour's undoing showed a gain in r²SCAN, or by that fit one of over half its depth in a hybrid. No value is the fit's. It also picked saddles to converge, where their assumed heights made a hybrid's way across seem too low or too high. A step's free energy is never taken as lower than that of either end. Where unconverged minima more than halved D in that way, the weightiest were converged too. A missed hop would make D too low, and a missed deeper site too high. A real film also has rarer and deeper sites than one cell, and other defects that trap, so fewer defects should move more slowly there. A formation energy has the Fermi level at the same method's conduction edge, with the atoms at rest, counts O from ½O₂ and H from ½H₂, and has Kumagai and Oba's correction for a charge's images, as the mean over the cell's converged structures at that charge. The level is the Fermi level at which the lowest forms that were found at the two charges tie, wherever they lie in the cell. It's counted from that edge, so one in the gap is negative. D is the vacancy's, as the net flow of O that it carries, and not a tracer's. D at the edge is for the Fermi level at the conduction edge, if the ionised vacancy freely becomes the cell's lowest neutral one, which is assumed not to move. That one's hops would raise it, and a lower neutral form would lower it. It leaves out the charge +1, and the change in vibrations between those two. In, Ga and Zn count as bonded to O within 2.65, 2.35 and 2.5 Å, and to H within 2.45, 2.2 and 2.25. A bond to O is broken or made if it passes that by 0.15 Å on both sides.", "film's_making": "The film is modelled by 6 cubic, periodic and stoichiometric cells of 168 atoms, with no surface and no hydrogen of their own. A learned potential cooled each from a melt, at 10 K/ps from 1,900 to 700 K, at no pressure. 2 more of this film's cells were dropped for beginning to crystallise. r²SCAN relaxed the cells to zero pressure, though a cube keeps a shear stress of about 1 GPa, and aged them: it put a vacancy (neutral, and +2) or a proton at each O, or a hydride beside each metal atom, relaxed, undid that and relaxed again, and kept any form that was over 0.04 eV lower with no O–O or metal–metal bond. A wider search can still find lower ones. A sputtered or ALD film isn't made so, and its structure may differ.", "known_errors": "An ionised vacancy's change fills much of so small a cell, so one cell's figures are rough. In six cells of different compositions, r²SCAN's search went on with more starts at every O, about 65% more hops and a longer anneal at 1,000 K. That found a lower way across in three, by 0.10 to 0.32 eV, and moved the barrier by 0.13 eV (root mean square; 9%) and D at 300 °C by 0.9 of a decade. In 12 cells the lowest site and the two weightiest saddles were converged again in a cell eight times as large, in r²SCAN at the lower cutoff and with no new search. The heights of 19 saddles moved by 0.27 eV (root mean square; 19% of the mean barrier), and by up to 0.8, while 5 didn't converge. None of those cells was of lowered density. A minimum that is nearer to several relaxed films than to the first takes the greatest of their gains, which may be too much. At the search's own sites every method takes r²SCAN's gain, which the lowest has in about a third of the cells. Some of a site's depth in a hybrid may be a gain of the film's that r²SCAN lacks. The remaining tests were of single hops in such films. At the full cutoff and with opposite finite differences, 12 hops' r²SCAN prefactors moved by 0.08 of a decade (root mean square; 20%), but the harmonic approximation itself wasn't tested. At the same structures, 31 r²SCAN barriers differed in VASP by 0.05 eV (root mean square; 6%). Against the RPA at the same structures, 36 barriers of defects with H were on average 12% lower in r²SCAN, and 7 to 8% in HSE06 and DD-PBE0, while HISS's scattered by 12%. For 24 of bare vacancies, the root mean square difference was 5% in HSE06 and DD-PBE0, 10% in r²SCAN and 14% in HISS.", "lab_check": "We found no measured barrier or rate that is known to be this defect's, so these values are unchecked. Models of films' anneals and transistors' drift that were built on like calculations have missed their tests against measurements.", "cell": {"name": "cell 6", "atoms": "In32 Ga16 Zn24 O96", "side_Å": 13.03, "film's_density_g/cm³": 6.04, "defects_per_cm³": "5e+20"}, "search": "675 relaxations and 630 tried hops gave 572 minima and 373 saddles that were kept. Of those, 7 sites and 24 tops were converged at 540 eV and kept, which in r²SCAN at 300 °C have 97% of the defect's time and 79% of the resistance. The main ones are given.", "lowest_sites": [{"site": "O 130 (In2Zn)", "film's_change": {"furthest_move": "O by 1.51 Å", "move_over_0.5_Å": "3 O, 3 Zn and 1 In", "bonds_broken": "2 In–O and 2 Zn–O", "bonds_made": "6 In–O and 2 Zn–O"}, "over_the_lowest_eV": {"r²SCAN": 0.0, "HSE06": 0.0, "DD-PBE0": 0.0, "HISS": 0.0, "HSE06, relaxed": 0.0}, "share_of_the_defect's_time_in_r²SCAN": {"100 °C": "6%", "400 °C": "6%"}, "notes": ["Here or in a minimum beside it the film itself has relaxed for good, for which 0.25 eV, from the search, was added to every method's energy."]}, {"site": "O 166 (InGa2)", "film's_change": {"furthest_move": "O by 1.50 Å", "move_over_0.5_Å": "6 O, 2 Ga, 2 In and 2 Zn", "bonds_broken": "2 In–O and 2 Zn–O", "bonds_made": "5 In–O, 3 Ga–O and 2 Zn–O"}, "over_the_lowest_eV": {"r²SCAN": 0.03, "HSE06": 0.33, "DD-PBE0": 0.38, "HISS": 0.77, "HSE06, relaxed": 0.34}, "share_of_the_defect's_time_in_r²SCAN": {"100 °C": "81%", "400 °C": "52%"}}], "lowest_way_across_in_r²SCAN": {"steps": 26, "sites": "O 155 (In2Zn), O 88 (InZn3), O 159 (In4), O 105 (In2GaZn), O 128 (In2GaZn), O 95 (InGaZn), O 144 (InGaZn2), O 123 (In2Zn2), O 84 (GaZn2), O 79 (InGaZn), O 142 (GaZn2), O 155 (In2Zn)"}, "limiting_steps": [{"step": "the film rearranges about the defect", "top": "a saddle", "sites": ["GaZn2", "In2Zn"], "O_moves_Å": 1.46, "film's_change": {"furthest_move": "O by 1.46 Å", "move_over_0.5_Å": "3 O", "bonds_broken": "1 In–O and 2 Zn–O", "bonds_made": "1 Zn–O"}, "moving_O's_metals": "Ga at 1.80 Å (4 O), Zn at 1.91 Å (4 O), In at 2.38 Å (6 O)", "imaginary_wavenumber_cm⁻¹": 97, "over_the_lowest_site_eV": {"r²SCAN": 1.34}, "prefactor_from_r²SCAN's_lowest_site_THz": {"100 °C": 18.0, "200 °C": 18.0, "300 °C": 18.0, "400 °C": 17.0}, "share_of_the_network's_resistance_in_r²SCAN": {"100 °C": "77%", "400 °C": "38%"}, "sets_the_barrier_in": ["r²SCAN"]}, {"step": "O moves into the vacancy", "top": "a saddle", "sites": ["InZn3", "In2GaZn"], "O_moves_Å": 2.3, "film's_change": {"furthest_move": "O by 2.30 Å", "move_over_0.5_Å": "3 O, 1 Zn, 1 Ga and 1 In", "bonds_broken": "2 In–O and 1 Zn–O", "bonds_made": "2 In–O and 3 Zn–O"}, "moving_O's_metals": "Ga at 1.78 Å (4 O), Zn at 1.83 Å (4 O)", "imaginary_wavenumber_cm⁻¹": 124, "over_the_lowest_site_eV": {"r²SCAN": 1.41}, "prefactor_from_r²SCAN's_lowest_site_THz": {"100 °C": 17.0, "200 °C": 19.0, "300 °C": 21.0, "400 °C": 22.0}, "share_of_the_network's_resistance_in_r²SCAN": {"100 °C": "9%", "400 °C": "20%"}}, {"step": "the film rearranges about the defect", "top": "a saddle", "sites": ["In2GaZn", "In4"], "O_moves_Å": 0.89, "film's_change": {"furthest_move": "O by 1.23 Å", "move_over_0.5_Å": "4 O and 1 Zn", "bonds_broken": "2 In–O, 1 Ga–O and 2 Zn–O", "bonds_made": "1 In–O, 1 Ga–O and 1 Zn–O"}, "moving_O's_metals": "Zn at 1.87 Å (4 O), Ga at 1.94 Å (5 O), In at 2.18 Å (5 O)", "imaginary_wavenumber_cm⁻¹": 76, "prefactor_from_r²SCAN's_lowest_site_THz": {"100 °C": 67.0, "200 °C": 73.0, "300 °C": 77.0, "400 °C": 79.0}, "share_of_the_network's_resistance_in_r²SCAN": {"100 °C": "3%", "400 °C": "6%"}}, {"step": "the film rearranges about the defect", "top": "a saddle", "sites": ["Ga2Zn"], "O_moves_Å": 0.45, "film's_change": {"furthest_move": "Ga by 0.67 Å", "move_over_0.5_Å": "1 Ga", "bonds_broken": "1 Ga–O", "bonds_made": "1 Ga–O"}, "moving_O's_metals": "Ga at 1.95 Å (5 O), Ga at 2.04 Å (5 O), Ga at 2.22 Å (5 O), In at 2.52 Å (5 O), In at 2.55 Å (5 O)", "imaginary_wavenumber_cm⁻¹": 75, "over_the_lowest_site_eV": {"r²SCAN": 0.76, "HSE06": 0.92, "DD-PBE0": 0.96, "HSE06, relaxed": 0.92}, "prefactor_from_r²SCAN's_lowest_site_THz": {"100 °C": 1900.0, "200 °C": 1200.0, "300 °C": 940.0, "400 °C": 810.0}, "share_of_the_network's_resistance_in_r²SCAN": {"100 °C": "0%", "400 °C": "0%"}, "sets_the_barrier_in": ["HISS"], "notes": ["Here or in a minimum beside it the film itself has relaxed for good, for which 0.12 eV, from the search, was added to every method's energy."]}, {"step": "the film rearranges about the defect", "top": "a saddle", "sites": ["InGaZn2"], "O_moves_Å": 1.16, "film's_change": {"furthest_move": "Ga by 1.29 Å", "move_over_0.5_Å": "1 Ga, 2 Zn, 4 O and 1 In", "bonds_broken": "4 In–O, 3 Ga–O and 3 Zn–O", "bonds_made": "2 In–O, 1 Ga–O and 4 Zn–O"}, "moving_O's_metals": "Zn at 2.06 Å (4 O), Zn at 2.09 Å (5 O), In at 2.20 Å (6 O)", "imaginary_wavenumber_cm⁻¹": 67, "prefactor_from_r²SCAN's_lowest_site_THz": {"100 °C": 910.0, "200 °C": 730.0, "300 °C": 650.0, "400 °C": 600.0}, "share_of_the_network's_resistance_in_r²SCAN": {"100 °C": "0%", "400 °C": "0%"}, "sets_the_barrier_in": ["HSE06", "HSE06, relaxed"]}, {"step": "O moves into the vacancy", "top": "a saddle", "sites": ["In2GaZn", "GaZn2"], "O_moves_Å": 2.24, "film's_change": {"furthest_move": "O by 2.24 Å", "move_over_0.5_Å": "7 O", "bonds_broken": "3 Ga–O and 3 Zn–O", "bonds_made": "3 In–O"}, "moving_O's_metals": "Zn at 1.91 Å (4 O), In at 2.21 Å (6 O), In at 2.34 Å (5 O)", "imaginary_wavenumber_cm⁻¹": 119, "over_the_lowest_site_eV": {"r²SCAN": 1.34}, "prefactor_from_r²SCAN's_lowest_site_THz": {"100 °C": 3.2, "200 °C": 3.7, "300 °C": 3.9, "400 °C": 4.1}, "share_of_the_network's_resistance_in_r²SCAN": {"100 °C": "0%", "400 °C": "0%"}, "sets_the_barrier_in": ["DD-PBE0"]}], "long-range_barrier_eV": {"r²SCAN": 1.34, "HSE06": 1.29, "DD-PBE0": 1.29, "HSE06, relaxed": 1.28}, "its_range_across_methods": {"eV": 0.1, "percent_of_their_mean": 8}, "that_barrier_plus_the_lowest_site's_formation_energy_eV": {"r²SCAN": 3.01, "HSE06": 3.23, "DD-PBE0": 3.99, "HSE06, relaxed": 3.33}, "plainly_relaxed_vacancies_over_the_lowest_site_in_r²SCAN_eV": {"least": 0.25, "median": 1.5}, "level_(+2/0)_between_the_lowest_forms,_from_the_conduction_edge_eV": {"r²SCAN": 0.49, "HSE06": 0.23, "DD-PBE0": -0.13, "HISS": -0.1, "HSE06, relaxed": 0.17}, "diffusivity": {"100 °C": {"log10_of_D_in_cm²/s": {"r²SCAN": -19.8, "HSE06": -17.6, "DD-PBE0": -17.6, "HISS": -17.8, "HSE06, relaxed": -17.4}, "range_in_decades": 2.4, "log10_of_D_at_the_edge": {"r²SCAN": -19.8, "HSE06": -17.6, "DD-PBE0": -21.2, "HISS": -20.4, "HSE06, relaxed": -17.4}}, "200 °C": {"log10_of_D_in_cm²/s": {"r²SCAN": -15.9, "HSE06": -14.0, "DD-PBE0": -14.0, "HISS": -14.2, "HSE06, relaxed": -13.8}, "range_in_decades": 2.1, "log10_of_D_at_the_edge": {"r²SCAN": -15.9, "HSE06": -14.0, "DD-PBE0": -16.8, "HISS": -16.3, "HSE06, relaxed": -13.8}}, "300 °C": {"log10_of_D_in_cm²/s": {"r²SCAN": -13.4, "HSE06": -11.7, "DD-PBE0": -11.7, "HISS": -11.9, "HSE06, relaxed": -11.6}, "range_in_decades": 1.8, "log10_of_D_at_the_edge": {"r²SCAN": -13.4, "HSE06": -11.7, "HSE06, relaxed": -11.6}}, "400 °C": {"log10_of_D_in_cm²/s": {"r²SCAN": -11.7, "HSE06": -10.2, "DD-PBE0": -10.2, "HISS": -10.2, "HSE06, relaxed": -10.1}, "range_in_decades": 1.6, "log10_of_D_at_the_edge": {"r²SCAN": -11.7, "HSE06": -10.2, "DD-PBE0": -11.9, "HISS": -11.7, "HSE06, relaxed": -10.1}}}, "Arrhenius_fit_of_D": {"activation_energy_eV": {"r²SCAN": 1.35, "DD-PBE0": 1.24, "HSE06, relaxed": 1.22}, "log10_of_D0_in_cm²/s": {"r²SCAN": -1.6, "HSE06": -0.9, "DD-PBE0": -0.8, "HISS": -0.8, "HSE06, relaxed": -0.9}}, "notes": ["The defect was undone at 77 minima of charge +2, and gains of up to 0.25 eV were added back at 46 of all 572. Without that, r²SCAN's barrier in the search would be 1.59 eV and not 1.34.", "At 3 of the converged sites and tops the run in relaxed HSE06 failed or moved away, so the HSE06 single point stands in, plus the others' mean change on relaxing."], "run_times": ["rough r²SCAN relaxations of a search, in our DFT code, 224 runs (168 atoms): 37 to 1,705 s each on 4 vCPUs (AMD EPYC, Intel Xeon).", "rough r²SCAN searches for saddles, from guesses or nudged elastic bands, with their descents, in our DFT code, 242 runs (167 atoms): 105 to 5,363 s each on 4 vCPUs (AMD EPYC, Intel Xeon).", "rough r²SCAN nudged elastic bands with twice the images, and their saddles and descents, in our DFT code, 3 runs (167 atoms): 1,112 to 1,245 s each on 8 vCPUs (AMD EPYC).", "r²SCAN relaxation and single point, in our DFT code, 12 runs (167 atoms): 157 to 632 s each on 8 vCPUs (AMD EPYC, Intel Xeon).", "single points in HSE06, DD-PBE0, HISS, with the search for lower states, in our DFT code, 7 runs (167 atoms): 637 to 5,024 s each on 16 vCPUs (AMD EPYC, Intel Xeon).", "HSE06 relaxation and single point, in our DFT code, 5 runs (167 atoms): 385 to 1,103 s each on 16 vCPUs (AMD EPYC, Intel Xeon).", "the whole cell's rough r²SCAN force constants, by finite differences, in our DFT code, 9 runs (167 atoms): 6,828 to 27,617 s each on 4 vCPUs (AMD EPYC, Intel Xeon).", "single points in HSE06, DD-PBE0, HISS, with the search for lower states, in our DFT code, 24 runs (167 atoms): 39 to 60 s each on one H100.", "HSE06 relaxation and single point, in our DFT code, 7 runs (167 atoms): 23 to 29 s each on one H100.", "r²SCAN saddle search and single point, in our DFT code, 19 runs (167 atoms): 195 to 963 s each on 8 vCPUs (AMD EPYC, Intel Xeon).", "HSE06 saddle search and single point, in our DFT code, 2 runs (167 atoms): 2,739 to 5,134 s each on 16 vCPUs (Intel Xeon).", "the whole cell's rough r²SCAN force constants, by finite differences, in our DFT code, 17 runs (167 atoms): 129 to 168 s each on one H100.", "HSE06 saddle search and single point, in our DFT code, 17 runs (167 atoms): 30 to 61 s each on one H100.", "the molecule O₂ in each method, in our DFT code (2 atoms): 291 s on 8 vCPUs (AMD EPYC)."]}